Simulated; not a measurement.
{"property": "local vibrational modes of a defect", "host": "wurtzite AlN", "formula": "AlN", "defect": "Be on a site of Al paired with Sc on a site of Al", "symbol": "Be_Al–Sc_Al", "charge": "0", "space_group_of_the_host": "P6_3mc", "series": ["Local modes of Be on a site of Al paired with another defect, in wurtzite AlN", "Local modes of Be_Al–Sc_Al in wurtzite AlN, by charge", "Local modes of Be_Al–Sc_Al(0) across hosts"], "method": "Every value is calculated by DFT, and not measured, in the plane-wave PAW program VASP 6.6.1, and is in the meta-GGA r²SCAN unless it's under another method's name. The cell has 72 sites, on the lattice of r²SCAN in our DFT code, with one mean-value k-point, a cutoff of 500 eV and the PAW files Al, Be, N_GW_new and Sc_sv_GW. Each run began with a rough one in PBEsol. The form and spin that it starts from were the lowest at this charge in HSE06, in a search of many sites, shapes and spins in our DFT code, on an earlier build, in which this charge is stable for some Fermi levels. That leaves out states whose carrier spreads into the host's bands. Such a search misses a lower form in about 4% of cases. r²SCAN relaxed that start, and moved the light atom (Be#1) by ±0.02 Å along three axes. The other force constants began as the perfect supercell's in r²SCAN, with guessed springs for new bonds. Those that a local mode needs were then calculated, by further moves along it, until at least 95% of it lay along calculated moves. That analysis is by our own code. To compare methods, the screened hybrid HSE06 and the GGAs PBEsol and RPBE were each set to relax the defect in that cell, and to move one light atom there along its stiffest axis. All keep that one lattice. Each method's own would change its values. There is no dispersion term, spin–orbit coupling, temperature or zero-point expansion of the lattice.", "lab_check": "For modes of heavier atoms, r²SCAN passed a check against 45 measured lines in semiconductors, with none in an oxide. It found no mode for one. Its harmonic values of the rest were 2.0% off on average and 9% at worst, and its changes between defects in one host were 8% off, with the right sign in 269 of the 270 that were over 3%. HSE06 was about 2% off, and PBEsol and RPBE 3 to 4% too low. Over both H and heavier atoms, 45 isotope shifts were 4.6% off. Most of the measured lines were read in abstracts, reviews and tables, and no mode in a gap of the host's bands was among them.", "known_error": "In 95 defects in oxides, nitrides and other crystals with wide gaps, a cell of about twice this size changed local modes by 0.5% on average and 2.6% at most, but for one that relaxed otherwise. A 2×2×2 k-mesh changed those of about 120 defects by 0.2% on average and 3% at most. Harder PAW files at 950 eV changed 115 defects' modes by 0.5% on average and 7% at most. Moving every atom changed three defects' by at most 0.2%. A mode near a band's edge can count as local in one cell and not in another, and one can be missed if it's weakly localised, above all in a gap, or if it lies mostly on a displaced neighbour. Under 1,000 cm⁻¹ HSE06's values, which come from its forces, are now and then rough. ", "definitions": "A local mode here lies outside the perfect crystal's phonon bands (over 1% above their top, or in a gap and 2.5% clear of them), and has at least 30% of its kinetic energy on the light atoms and their neighbours. The defect's other atoms may have modes of their own, which are given apart, and only where they were calculated and lie over 2% above the bands. The point group is that of the atoms within about 3 Å of the defect, to 0.05 Å. Modes that it makes degenerate are given as one, at their mean, since the cell's shape and its k-points can split them, and can lower the point group too. Wavenumbers are harmonic unless they're called anharmonic, and are for each element's commonest isotope. Whether a mode shows in infrared absorption or Raman scattering isn't calculated. A light atom's force constants and own wavenumbers are with every other atom held, along its three principal axes, and aren't lines of a spectrum. Its quartiles are those of the wavenumbers among which its kinetic energy along that axis is shared once all atoms move. Inside the host's bands these are rough, since they rest mostly on the perfect crystal's force constants, and are no sharp lines. A small v is a vacancy.", "structure_in_r²SCAN": {"shape": "One Sc lies on a 4-fold site of Al, with 4 N at 2.04 to 2.08 Å. One Be lies 0.43 Å from a 4-fold site of Al, with 3 N at 1.68 to 1.74 Å. Those two atoms are 3.13 Å apart.", "point_group": "C1", "atoms_Å": {"Be#1": "0.000 0.000 0.000", "N#2": "1.394 -0.922 -0.207", "N#3": "-1.470 -0.843 -0.165", "N#4": "0.059 1.729 -0.150", "Sc#5": "3.109 0.018 0.361", "N#6": "0.065 0.017 2.591"}, "largest_force_left_eV/Å": 0.007}, "electrons_in_r²SCAN": {"net_spin_μB": 1, "moments_in_the_atoms'_spheres_μB": {"N#6": 0.54}, "least_gap_within_one_spin_at_the_k_point_eV": 1.2, "energies_of_other_net_spins_above_it_unrelaxed_eV": {"3 μB": 5.37}}, "top_of_the_host's_phonon_bands_in_r²SCAN": "898 cm⁻¹, from the force constants of a perfect cell of 160 sites. Those lack the long-range field of the longest longitudinal optical waves, which may lie higher, or in a gap. Without that field a gap among the optical bands can also close, and a mode in it then isn't listed.", "local_modes": "In r²SCAN none was found about Be#1, whose motion is shared among the host's own modes, or only weakly localised.", "light_atoms_in_r²SCAN": [{"atom": "Be#1", "neighbours_Å": {"N#2": 1.684, "N#3": 1.702, "N#4": 1.737}, "principal_axes": [{"axis": "-0.99 0.16 0.02", "force_constant_eV/Å²": 15.3, "own_wavenumber_cm⁻¹": 680, "quartiles_cm⁻¹": [560, 720, 770]}, {"axis": "0.16 0.99 0.02", "force_constant_eV/Å²": 13.2, "own_wavenumber_cm⁻¹": 631, "quartiles_cm⁻¹": [520, 640, 710]}, {"axis": "0.01 -0.03 1.00", "force_constant_eV/Å²": 6.95, "own_wavenumber_cm⁻¹": 458, "quartiles_cm⁻¹": [370, 440, 480]}]}], "own_wavenumber_of_Be#1_along_its_stiffest_axis": {"by_method_cm⁻¹": {"r²SCAN": 680, "HSE06": 700, "PBEsol": 669, "RPBE": 683}, "methods'_range_as_%_of_their_mean": 4.4}, "bonds_by_method_Å": {"mean from Be#1 to N#2, N#3 and N#4": {"r²SCAN": 1.708, "HSE06": 1.704, "PBEsol": 1.71, "RPBE": 1.706}}, "host_crystal": {"primitive_cell_Å": ["3.1071 0.0000 0.0000", "-1.5536 2.6908 0.0000", "0.0000 0.0000 4.9789"], "supercell_matrices": {"72 sites": [[-3, -1, -1], [3, 1, -1], [0, -3, 1]]}}, "run_times": ["r²SCAN relaxation, force constants and local modes, in VASP, in the small cell (72 atoms): 2,781 s on 16 vCPUs (AMD EPYC).", "HSE06 relaxation and displacements, in VASP, in the small cell (72 atoms): 1,038 s on 32 vCPUs (AMD EPYC).", "PBEsol relaxation and displacements, in VASP, in the small cell (72 atoms): 266 s on 16 vCPUs (AMD EPYC).", "RPBE relaxation and displacements, in VASP, in the small cell (72 atoms): 282 s on 16 vCPUs (AMD EPYC).", "r²SCAN single point at another spin, in VASP, in the small cell (72 atoms): 162 s on 16 vCPUs (AMD EPYC)."]}